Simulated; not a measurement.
{"property": "nucleation of a metal on a surface: a small cluster, flat against heaped", "metal": "Zn", "atoms": 5, "substrate": "hydroxylated monoclinic HfO₂(-111), with 2.3 terminal OH and 2.3 bridging OH per nm²", "series": ["Zn clusters on hydroxylated monoclinic HfO₂(-111), with 2.3 terminal OH and 2.3 bridging OH per nm², by the number of atoms", "Clusters of 5 atoms on hydroxylated monoclinic HfO₂(-111), with 2.3 terminal OH and 2.3 bridging OH per nm², by the metal", "Clusters of 5 Zn atoms, by the substrate"], "slab": "The slab was cut from the bulk crystal, with 3 trilayers, of which the lowest is held. Water was split on it, at places that were sought with the learned potential PET-MAD and ranked in r²SCAN+rVV10. Its back has the same ending, which is held too. Its cell has 126 atoms. A terminal OH can lean over to bridge two Hf at almost no change of energy, so an adsorbate can move it. On the like face of ZrO₂ every OH is bridging.", "method": "Plane-wave PAW DFT, with a dipole correction, a 2×2 k-mesh and 0.03 eV of Gaussian smearing, from which the energies are extrapolated to none. r²SCAN+rVV10 (cutoff 570 eV) chose the structures. PBEsol (510 eV) and rev-vdW-DF2 (510 eV) relaxed those again wherever they give a value, with no wider search. All are on r²SCAN+rVV10's lattice. In the DFT code each final energy had a search for lower electronic states with collinear spins, which doesn't try every magnetic order. There is no spin–orbit, zero-point or thermal term, and no vibrations were calculated. The free atom is in each method's lowest state, which needn't be the real atom's.", "search": "The learned potentials PET-MAD-S v1.6.0 and PET-OMat-S v1.0.0 (with D3) and a third one relaxed 530 random, grown and altered starts, and any that split or came within 4.3 Å of its periodic image was dropped. r²SCAN+rVV10 at 450 eV on a 1×1 k-mesh shifted off Γ began to relax 25 of their low structures, and went on with 8, of which 3 had the full settings. A potential also chose some of the relaxations' steps, but every structure here ends on DFT's own forces (at most 0.06 eV/Å, or 0.08 in the other relaxed methods).", "definitions": "A cluster is heaped if an atom sits on top of others, or stands over 1.2 Å above one and clearly further from the slab, so an upright one counts. Any other is called flat, and can be tilted, puckered or even three-dimensional. Either may be a saddle. One under which a bond of the slab has parted counts apart, as reacted. Reactions, alloying and defects weren't searched for. But for their difference, the energies are of the lower of flat and heaped, and a positive binding is a gain.", "known_errors": "This method missed our own marks against measurements. In r²SCAN+rVV10, dimers' binding on metals had a median error of 47% (0.09 eV; always guessing the measured median gives 34%), too strong in 6 of 14, with the right sign in 10 of 11 changes over 0.1 eV. Lone atoms' binding, nearly all on metals, had a median error of 26% (0.53 eV; always guessing the measured median gives 15%), too strong in 21 of 26, with the right sign in 48 of 62 changes over 0.1 eV. Whether the flat cluster of six is the lower gave the observed wetting in 50 of 59 pairs, and wrongly said 'wets' in 9 and 'does not wet' in 0, while guessing that metals alone are wetted gets 50. No nitride, silica or passivated face was among these. A search of twice the effort from another seed, on 25 random pairs of this sort, ended over 0.1 eV lower for 8 of 129 structures and as much higher for 1 (by at most 1.2 eV, or 11% of that one's binding against free atoms). It found 6 forms that the first hadn't, and missed 3. With a denser mesh (and a metal one layer thicker) or a wider sheet, the binding per atom of 12 clusters of four against free atoms moved by at most 0.09 eV (2%). Heaped less flat moved by at most 0.11 eV (10% of its mean size), but for one case whose new search missed the lowest heap, by 2.0 eV.", "note": "Its flat form's atoms differ in height by 1.2 Å, so that form isn't a level layer.", "energies_eV": {"heaped less flat, for the whole cluster (positive if flat is lower)": {"r²SCAN+rVV10": -0.56, "PBEsol": -0.71}, "binding per atom, against lone adatoms": {"r²SCAN+rVV10": 0.28, "PBEsol": 0.31, "rev-vdW-DF2": 0.09}, "binding of the last atom, against a lone adatom": {"r²SCAN+rVV10": 0.58, "PBEsol": 0.49, "rev-vdW-DF2": 0.16}, "energy per atom over the bulk metal": {"r²SCAN+rVV10": 0.94, "PBEsol": 0.95, "rev-vdW-DF2": 0.73}, "binding per atom, against free atoms": {"r²SCAN+rVV10": 0.75, "PBEsol": 0.63, "rev-vdW-DF2": 0.38}, "binding against two clusters, of 3 and 2 atoms": {"r²SCAN+rVV10": 1.05, "PBEsol": 1.09, "rev-vdW-DF2": 0.44}}, "agreement_on_the_sign": {"heaped less flat, for the whole cluster (positive if flat is lower)": "all 2 methods agree", "binding per atom, against lone adatoms": "all 3 methods agree"}, "changes_of_form": ["In rev-vdW-DF2 the flat cluster became heaped."], "structures_in_r²SCAN+rVV10": {"surface_cell_ang": [[11.87, 0.0], [-4.94, 11.03]], "flat": {"shape": "three-dimensional", "raised_atoms": 0, "distances_between_neighbours_ang": [2.41, 2.42, 2.47, 2.6, 2.99], "each_atom's_nearest_in_the_slab_ang": ["H 3.04, O 3.13", "Hf 2.91, O 2.94, O 3.20, H 3.24, O 3.29", "O 1.97", "O 2.04", "O 2.30, O 2.48"], "heights_over_the_clean_slab's_highest_atom_but_H_ang": [1.86, 1.19, 0.91, 0.93, 0.68], "largest_move_of_a_slab_atom_but_H_ang": 1.14, "bader_charge_e": 0.43, "atoms'_Hirshfeld_moments_muB": [0.0, 0.0, 0.0, 0.0, 0.0], "moment_of_the_cell_muB": 0.0, "highest_filled_and_lowest_empty_level_on_the_mesh_from_the_vacuum_eV": [-3.84, -2.74], "binding_within_the_cluster_lifted_off_and_frozen_eV": 0.72, "binding_of_that_frozen_cluster_to_the_slab_eV": 2.47, "distance_to_its_periodic_image_ang": 5.8, "atoms_from_its_middle_ang": ["Zn -0.51 1.02 0.74", "Zn -0.23 -1.29 0.08", "Zn -0.87 3.21 -0.20", "Zn 1.78 0.91 -0.19", "Zn -0.16 -3.84 -0.44"], "nearest_slab_atoms_ang": ["O -1.80 4.73 -1.04", "O 3.53 0.28 -1.00", "O -0.42 -3.46 -2.69", "O -2.49 -3.25 -1.06", "O 0.16 3.90 -2.45", "H -2.59 5.12 -0.63", "H 4.36 0.31 -0.51", "O 1.76 0.09 -2.94", "H -3.02 1.44 -0.91", "Hf 0.46 -1.49 -2.74", "O -0.65 0.37 -2.31", "Hf -0.05 -5.49 -2.95", "H -3.23 -3.56 -0.53", "H 2.71 -1.87 -1.15", "O 2.23 -2.40 -1.81", "Hf 0.62 1.90 -2.99", "O 2.65 2.45 -2.91", "Hf -1.88 4.34 -3.12"]}, "heaped": {"shape": "three-dimensional", "raised_atoms": 2, "distances_between_neighbours_ang": [2.46, 2.5, 2.5, 2.52, 2.53, 2.56, 2.72, 2.93], "each_atom's_nearest_in_the_slab_ang": ["O 2.05, O 2.29", "O 4.06", "O 2.08", "O 3.91", "O 2.69, Hf 2.88"], "heights_over_the_clean_slab's_highest_atom_but_H_ang": [0.82, 2.68, 1.07, 2.49, 1.15], "largest_move_of_a_slab_atom_but_H_ang": 0.71, "bader_charge_e": 0.27, "atoms'_Hirshfeld_moments_muB": [0.0, 0.0, 0.0, 0.0, 0.0], "moment_of_the_cell_muB": 0.0, "highest_filled_and_lowest_empty_level_on_the_mesh_from_the_vacuum_eV": [-4.64, -2.91], "binding_within_the_cluster_lifted_off_and_frozen_eV": 1.39, "binding_of_that_frozen_cluster_to_the_slab_eV": 2.37, "distance_to_its_periodic_image_ang": 8.5, "atoms_from_its_middle_ang": ["Zn -0.80 1.61 -0.82", "Zn 0.95 1.45 1.04", "Zn 1.28 -0.44 -0.57", "Zn -0.81 -0.25 0.85", "Zn -0.62 -2.38 -0.49"], "nearest_slab_atoms_ang": ["O -2.43 2.64 -1.52", "O 2.90 -1.32 -1.53", "O -0.39 2.28 -2.97", "H -3.22 2.63 -0.98", "H 3.73 -1.34 -1.03", "O -1.24 -1.32 -2.89", "Hf -0.15 -3.18 -3.22", "Hf 0.03 0.23 -3.49", "H 2.10 -3.43 -1.69", "O 1.16 -1.59 -3.51", "O 2.06 0.80 -3.44", "O 1.63 -4.03 -2.29"]}}, "lone_adatom": {"binding_against_the_free_atom_eV": {"r²SCAN+rVV10": 0.47, "PBEsol": 0.32, "rev-vdW-DF2": 0.29}, "in_r²SCAN+rVV10": {"each_atom's_nearest_in_the_slab_ang": ["O 2.28"], "heights_over_the_clean_slab's_highest_atom_but_H_ang": [0.89], "largest_move_of_a_slab_atom_but_H_ang": 0.2, "bader_charge_e": 0.09, "atoms'_Hirshfeld_moments_muB": [0.0], "moment_of_the_cell_muB": 0.0, "highest_filled_and_lowest_empty_level_on_the_mesh_from_the_vacuum_eV": [-5.34, -2.2]}}, "free_atom's_unpaired_electrons": {"r²SCAN+rVV10": 0.0, "PBEsol": 0.0, "rev-vdW-DF2": 0.0, "HSE06+D3(BJ)": 0.0}, "bulk_metal_cohesive_energy_eV": {"r²SCAN+rVV10": 1.69, "PBEsol": 1.58, "rev-vdW-DF2": 1.1}, "clean_slab_in_r²SCAN+rVV10": {"band_edges_from_the_vacuum_on_a_2x2_mesh_through_Gamma_eV": [-7.01, -2.15]}, "other_runs": "Those of the lone adatom, the clean slab and the other references are in this pair's record of two atoms, and each smaller cluster's in its own.", "run_times": ["relaxations with a learned potential, and not DFT, 5 runs (131 atoms): 2 to 44 s each on one shared H100.", "search for a cluster's structures on the learned potential PET-MAD-S v1.6.0 (131 atoms): 1,988 s on 8 vCPUs (AMD EPYC).", "search for a cluster's structures on the learned potential PET-OMat-S v1.0.0 (131 atoms): 1,016 s on 8 vCPUs (AMD EPYC).", "r²SCAN+rVV10 points of a first look at a cluster, in the DFT code, 10 runs (131 atoms): 14 to 35 s each on one H100.", "r²SCAN+rVV10 points of a first look at a cluster (first steps chosen on PET-MAD-S v1.6.0, corrected to them), in the DFT code, 7 runs (131 atoms): 25 to 30 s each on one H100.", "r²SCAN+rVV10 points of a first look at a cluster (first steps chosen on PET-OMat-S v1.0.0, corrected to them), in the DFT code, 8 runs (131 atoms): 22 to 32 s each on one H100.", "r²SCAN+rVV10 points that relax a cluster (first steps chosen on PET-OMat-S v1.0.0, corrected to them), in the DFT code, 4 runs (131 atoms): 30 to 56 s each on one H100.", "r²SCAN+rVV10 points that relax a cluster (first steps chosen on PET-MAD-S v1.6.0, corrected to them), in the DFT code (131 atoms): 68 s on one H100.", "r²SCAN+rVV10 points that relax a cluster, in the DFT code, 3 runs (131 atoms): 16 to 43 s each on one H100.", "r²SCAN+rVV10 points that relax a cluster, with the search for lower states (first steps chosen on PET-MAD-S v1.6.0, corrected to them), in the DFT code (131 atoms): 146 s on one H100.", "r²SCAN+rVV10 points that relax a cluster, with the search for lower states (first steps chosen on PET-OMat-S v1.0.0, corrected to them), in the DFT code (131 atoms): 58 s on one H100.", "r²SCAN+rVV10 points that relax a cluster, with the search for lower states, in the DFT code (131 atoms): 52 s on one H100.", "PBEsol points that relax a cluster, with the search for lower states (first steps chosen on PET-OMat-S v1.0.0, corrected to them), in the DFT code (131 atoms): 37 s on one H100.", "rev-vdW-DF2 points that relax a cluster, with the search for lower states (first steps chosen on PET-OMat-S v1.0.0, corrected to them), in the DFT code (131 atoms): 55 s on one H100.", "r²SCAN+rVV10 single points of a cluster lifted off its slab, with the search for lower states, in the DFT code, 2 runs (5 atoms): 12 to 17 s each on one H100.", "PBEsol points that relax a cluster, with the search for lower states (first steps chosen on PET-MAD-S v1.6.0, corrected to them), in the DFT code (131 atoms): 37 s on one H100.", "rev-vdW-DF2 points that relax a cluster, with the search for lower states (first steps chosen on PET-MAD-S v1.6.0, corrected to them), in the DFT code (131 atoms): 49 s on one H100."]}